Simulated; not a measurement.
{"property": "energy of slip along a plane", "host": "BAs", "host_structure": "zinc-blende", "slip": "slip by 1/6[1 1 -2] on (1 1 1), in the glide set", "condition": "2×10²⁰ free electrons per cm³", "series": ["The slip by 1/6[1 1 -2] on (1 1 1), in the glide set in zinc-blende BAs, by free carriers"], "definition": "It's the generalised stacking-fault energy: the excess over the perfect crystal, for each unit of area, as the crystal above a plane slips on that below. Its highest value is the unstable fault energy, and isn't a dislocation's Peierls barrier. On the straight path the atoms and the cell relax only along the normal. No atom relaxes along the vector, and the plane keeps its smallest cell, so a lower route may exist. The carriers have a uniform background of opposite charge in place of dopants, in the neutral crystal's lattice. The smearing weakens their binding, and a deep level can draw only on the carriers of this short cell.", "method": "r²SCAN, with plane waves and PAW, in a leaning periodic cell of 16 atoms with no vacuum, and one slip plane in its 22 Å. The learned potential PET-MAD mapped 77 shifts, up to 0.7 Å to either side of the straight path, in the unstrained neutral crystal. It found no route over 4% lower, and r²SCAN's top fell by under 2% when it was shaken and freed sideways. The plane waves faded out smoothly about a cutoff of 390 eV, with Gaussian smearing of 0.1 eV, and energies are taken to zero width. It was relaxed on 11×11×1 k-points, and its energy is on 24×24×2. The DFT code's search for lower electronic states ran on each final structure, and included magnetic ones. HSE06, PBEsol and LDA repeated the highest points and the end as single points on r²SCAN's structures, at 300, 300 and 300 eV. The structures were scaled by 0.997 for PBEsol and 0.989 for LDA, which brings the pure host to that functional's own volume. HSE06 took the coarser mesh, and its energies add r²SCAN's change from that to the finer one. There is no spin–orbit coupling, and no vibration or temperature. Neighbours are listed out to 2.53 Å, or to 1.22 times the nearest one's distance if that is more.", "known_errors": "The energy of slip hasn't been checked against measurements. Cells half as long again moved six curves' tops by 0.3% on average. A search on a wider grid, with about four times the points, found no lower unbroken path for any of 20 curves drawn at random. The effect of strain or of carriers hasn't been checked against measurements.", "geometry_r2SCAN": {"vector_in_the_printed_cells_ang": [1.692, 0.977, 0.0], "its_length_ang": 1.953, "gap_between_the_atomic_planes_ang": 0.691}, "straight_path": {"highest_energy_mJ_per_m2": {"r2SCAN": 2476, "HSE06": 2605, "PBEsol": 2371, "LDA": 2440}, "agreement": "The methods agree on the sign. They span 234, or 9% of their mean size.", "its_share_of_the_vector": 0.5, "steepest_slope_r2SCAN_GPa": 43.22, "curve_r2SCAN": {"share_of_the_vector": [0.1, 0.2, 0.3, 0.4, 0.5, 0.6, 0.7, 0.8, 0.9, 1.0], "energy_mJ_per_m2": [378, 1180, 1898, 2341, 2476, 2330, 1910, 1220, 435, 62.8], "restoring_stress_GPa": [34.64, 42.05, 30.52, 14.76, -0.4, -14.54, -28.76, -40.7, -34.12, 0.0], "expansion_along_the_normal_ang": [0.02, 0.07, 0.13, 0.16, 0.18, 0.17, 0.14, 0.1, 0.06, 0.05], "shortest_distance_across_the_plane_ang": ["As–B 2.00", "As–B 1.96", "As–B 1.94", "As–B 1.94", "As–B 1.93", "As–B 1.94", "As–B 1.94", "As–B 1.96", "As–B 2.00", "As–B 2.07"]}, "at_the_highest_point_r2SCAN": {"on_the_coarser_mesh_mJ_per_m2": 2475, "nearest_inequivalent_atoms": [{"element": "As", "height_ang": -3.21, "neighbours_ang": "4 B at 2.072", "bader_charge_e": -0.19}, {"element": "B", "height_ang": -2.52, "neighbours_ang": "1 As at 2.048, 3 As at 2.072", "bader_charge_e": 0.24}, {"element": "As", "height_ang": -0.47, "neighbours_ang": "2 B at 1.933, 1 B at 2.048", "bader_charge_e": -0.4}, {"element": "B", "height_ang": 0.47, "neighbours_ang": "2 As at 1.933, 1 As at 2.024", "bader_charge_e": 0.32}, {"element": "As", "height_ang": 2.49, "neighbours_ang": "1 B at 2.024, 3 B at 2.073", "bader_charge_e": -0.2}, {"element": "B", "height_ang": 3.19, "neighbours_ang": "4 As at 2.073", "bader_charge_e": 0.21}], "cell_ang": [[3.383, 0.0, 0.0], [1.692, 2.93, 0.0], [-0.846, -0.488, 22.278]], "atoms_ang": ["B 1.692 0.977 0.304", "As 1.692 0.977 2.377", "B 3.383 1.953 3.067", "As 3.383 1.953 5.140", "B 0.000 0.000 5.831", "As 0.000 0.000 7.903", "B 1.692 0.977 8.595", "As 1.692 0.977 10.642", "B 4.229 2.442 11.578", "As 4.229 2.442 13.602", "B 0.846 0.488 14.296", "As 0.846 0.488 16.366", "B 2.537 1.465 17.058", "As 2.537 1.465 19.129", "B 4.229 2.442 19.820", "As 4.229 2.442 21.892"]}}, "energy_at_the_straight_path's_end_mJ_per_m2": {"r2SCAN": 62.8, "HSE06": 58.7, "PBEsol": 34.5, "LDA": 34.9}, "perfect_crystal_r2SCAN": {"space_group": "F-43m (216)", "unstrained_cell_to_which_the_indices_refer": {"a_ang": 4.785, "b_ang": 4.785, "c_ang": 4.785, "alpha": 90.0, "beta": 90.0, "gamma": 90.0}, "bulk_modulus_at_fixed_shape_and_sites_GPa": 141, "unstrained_gap_eV": 1.38, "atoms": [{"element": "B", "neighbours_ang": "4 As at 2.072", "bader_charge_e": 0.21}, {"element": "As", "neighbours_ang": "4 B at 2.072", "bader_charge_e": -0.21}]}, "run_times": ["r²SCAN relaxation of the perfect crystal, in the DFT code (2 atoms): 7 s on 8 vCPUs (AMD EPYC).", "a search of paths of slip on the learned potential PET-MAD (10 atoms): 24 s on 16 vCPUs (AMD EPYC).", "r²SCAN single points of the perfect crystal, in the DFT code (16 atoms): 131 s on 8 vCPUs (Intel Xeon).", "r²SCAN relaxations and single points along a slip, in the DFT code, 2 runs (16 atoms): 246 to 1,088 s each on 16 vCPUs (AMD EPYC 9755, Intel Xeon).", "HSE06 single points on r²SCAN's structures, in the DFT code (16 atoms): 282 s on 16 vCPUs (AMD EPYC 9755).", "PBEsol search for the perfect crystal's volume, in the DFT code (2 atoms): 7 s on 8 vCPUs (AMD EPYC).", "PBEsol single points on r²SCAN's structures, in the DFT code (16 atoms): 124 s on 16 vCPUs (Intel Xeon).", "LDA search for the perfect crystal's volume, in the DFT code (2 atoms): 5 s on 8 vCPUs (Intel Xeon).", "LDA single points on r²SCAN's structures, in the DFT code (16 atoms): 146 s on 16 vCPUs (Intel Xeon Platinum 8375C)."]}